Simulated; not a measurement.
{"series": "Wet etching by HF₂⁻, with 3 further water molecules: Ge(OH)₃ bound to a bridge or a halogen", "what_changes": "the group that leaves", "about": "These values are gathered from the members' own records, and the series may have further members that aren't given here. A pair of members is compared in the methods that have both. The methods disagree on it if two put it in opposite orders, each by more than any stated margin, and it's otherwise too close to tell if one is within that margin. Signs are counted likewise. A percentage is null where the mean size is within the margin. Agreement between methods doesn't show that they're right.", "quantities": [{"quantity": "the free-energy barrier at 25 °C, in kJ/mol, as the largest rise from the separate reactants, their complex or an intermediate", "methods_and_checks": ["Each cluster is a free molecule, whose name gives the bond that breaks after a dash, or as atoms 1 and 2 of its SMILES, and one step's rate isn't a film's etch rate. The functionals' values are def2-TZVPD single points by PySCF 2.15.1, in SMD water unless another continuum is named, on B3LYP-D4's structures, which a learned potential proposed, and with B3LYP-D4's vibrations. Any CCSD(T) is Psi4 1.11's DLPNO, with MP2's correction to the basis limit and ωB97M-V's solvation. The separate reactants are the cluster alone, and the etchant with its waters, each at 1 mol/L but for water, which is pure. Every method's barrier is along the path whose top is the lowest found by ωB97M-V, though it may start from a minimum beside that path, and every method's highest free energy is on that same path, which needn't be the lowest by the other methods. These calculations missed their check against measurements. ωB97M-V's barriers are 13 kJ/mol (17%) off on average for molecules in water, and order 49 of 53 clearly different pairs rightly, but its differences are about as far off as the measured ones are large. Against films' etch rates it's 27 kJ/mol (30%) off for Si, Ge and their compounds, and 44 (54%) too low for metals' oxides. It orders only 24 of 35 clear pairs of films rightly, and wrongly makes nitride faster than silica in dilute HF, and Ge slower than Si in H₂O₂."], "members": [{"member": "Ge(OH)₃–OH", "note": "Associative.", "ωB97M-V": 36.1, "PBE0-D3(BJ)": 36.9, "r²SCAN-D4": 29.3, "LC-ωPBE-D3(BJ)": 44.2, "ωB97M-V in C-PCM": 20.5}, {"member": "Ge(OH)₃–OGe(OH)₃", "note": "Associative.", "ωB97M-V": 28.6, "PBE0-D3(BJ)": 23.7, "r²SCAN-D4": 20.0, "LC-ωPBE-D3(BJ)": 37.1, "ωB97M-V in C-PCM": 24.4}, {"member": "Ge(OH)₃–OSi(OH)₃", "note": "Associative. Its record lists a doubt.", "ωB97M-V": 30.4, "PBE0-D3(BJ)": 28.0, "r²SCAN-D4": 28.0, "LC-ωPBE-D3(BJ)": 37.9, "ωB97M-V in C-PCM": 28.5}, {"member": "Ge(OH)₃–OGeH₃", "note": "Associative.", "ωB97M-V": 46.2, "PBE0-D3(BJ)": 48.2, "r²SCAN-D4": 36.8, "LC-ωPBE-D3(BJ)": 56.0}, {"member": "Ge(OH)₃–NHGeH₃", "note": "Associative.", "ωB97M-V": 32.6, "r²SCAN-D4": 34.1, "LC-ωPBE-D3(BJ)": 39.7}, {"member": "Ge(OH)₃–SGeH₃", "note": "Associative.", "ωB97M-V": 72.2, "PBE0-D3(BJ)": 64.3, "r²SCAN-D4": 56.3, "LC-ωPBE-D3(BJ)": 79.7, "ωB97M-V in C-PCM": 54.1}, {"member": "Ge(OH)₃–F", "note": "Associative.", "PBE0-D3(BJ)": 24.5, "r²SCAN-D4": 25.9, "LC-ωPBE-D3(BJ)": 34.0, "ωB97M-V in C-PCM": 24.3}, {"member": "Ge(OH)₃–Cl", "note": "Associative.", "ωB97M-V": 25.3, "PBE0-D3(BJ)": 28.8, "r²SCAN-D4": 15.4, "LC-ωPBE-D3(BJ)": 36.5, "ωB97M-V in C-PCM": 14.2}]}, {"quantity": "the path's highest free energy above the separate reactants at 25 °C, in kJ/mol", "methods_and_checks": ["Each cluster is a free molecule, whose name gives the bond that breaks after a dash, or as atoms 1 and 2 of its SMILES, and one step's rate isn't a film's etch rate. The functionals' values are def2-TZVPD single points by PySCF 2.15.1, in SMD water unless another continuum is named, on B3LYP-D4's structures, which a learned potential proposed, and with B3LYP-D4's vibrations. Any CCSD(T) is Psi4 1.11's DLPNO, with MP2's correction to the basis limit and ωB97M-V's solvation. The separate reactants are the cluster alone, and the etchant with its waters, each at 1 mol/L but for water, which is pure. Every method's barrier is along the path whose top is the lowest found by ωB97M-V, though it may start from a minimum beside that path, and every method's highest free energy is on that same path, which needn't be the lowest by the other methods. These calculations missed their check against measurements. ωB97M-V's barriers are 13 kJ/mol (17%) off on average for molecules in water, and order 49 of 53 clearly different pairs rightly, but its differences are about as far off as the measured ones are large. Against films' etch rates it's 27 kJ/mol (30%) off for Si, Ge and their compounds, and 44 (54%) too low for metals' oxides. It orders only 24 of 35 clear pairs of films rightly, and wrongly makes nitride faster than silica in dilute HF, and Ge slower than Si in H₂O₂."], "members": [{"member": "Ge(OH)₃–OH", "ωB97M-V": 36.1, "PBE0-D3(BJ)": 36.9, "r²SCAN-D4": 29.3, "LC-ωPBE-D3(BJ)": 44.2, "ωB97M-V in C-PCM": 20.5}, {"member": "Ge(OH)₃–OGe(OH)₃", "ωB97M-V": 28.6, "PBE0-D3(BJ)": 23.7, "r²SCAN-D4": 10.8, "LC-ωPBE-D3(BJ)": 37.1, "ωB97M-V in C-PCM": 16.2}, {"member": "Ge(OH)₃–OSi(OH)₃", "ωB97M-V": 27.0, "PBE0-D3(BJ)": 26.2, "r²SCAN-D4": 10.5, "LC-ωPBE-D3(BJ)": 37.9, "ωB97M-V in C-PCM": 18.0}, {"member": "Ge(OH)₃–OGeH₃", "ωB97M-V": 46.2, "PBE0-D3(BJ)": 48.2, "r²SCAN-D4": 36.8, "LC-ωPBE-D3(BJ)": 56.0}, {"member": "Ge(OH)₃–NHGeH₃", "ωB97M-V": 32.6, "PBE0-D3(BJ)": 33.9, "r²SCAN-D4": 19.1, "LC-ωPBE-D3(BJ)": 39.0}, {"member": "Ge(OH)₃–SGeH₃", "ωB97M-V": 72.2, "PBE0-D3(BJ)": 64.3, "r²SCAN-D4": 56.3, "LC-ωPBE-D3(BJ)": 79.7, "ωB97M-V in C-PCM": 54.1}, {"member": "Ge(OH)₃–F", "PBE0-D3(BJ)": 24.5, "r²SCAN-D4": 11.5, "LC-ωPBE-D3(BJ)": 34.0, "ωB97M-V in C-PCM": 13.1}, {"member": "Ge(OH)₃–Cl", "ωB97M-V": 25.3, "PBE0-D3(BJ)": 28.8, "r²SCAN-D4": 15.4, "LC-ωPBE-D3(BJ)": 36.5, "ωB97M-V in C-PCM": 14.2}]}]}